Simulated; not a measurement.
{"title": "Ordered monolayers of R–PO(OH)₂ (R = butyl) on bare W(110)", "method": "Plane-wave PAW DFT in VASP 6.6.1, at 0 K with no vibrations. rev-vdW-DF2 relaxed the structures, and r²SCAN+rVV10, optB88-vdW and BEEF-vdW are single points on those. The three vdW-DFs use VASP's recommended PAW datasets at 500 eV, and r²SCAN+rVV10 harder ones at 600 eV. The single points have real-space projectors, a dipole correction and on a metal a finer mesh of k-points than the relaxations. Smearing is Gaussian, of 0.15 eV on a metal and otherwise 0.03, and energies are extrapolated to none. At each density, rigid molecules with extended chains were packed from random starts, the learned potential PET-MAD-S with D3 relaxed and varied the best of those, and DFT relaxed the lowest few. The free molecule is the lowest of up to four conformers, with its chain extended. A second search on the potential began from the lowest arrangements of the heads and their protons that it had found with ethyl tails.", "known_errors": "This kind of calculation missed our marks against measured monolayers, each of which was compared at its measured density, or else at the one with the lowest energy per molecule. For 33 layers the change of work function was off by 0.5 to 0.6 eV (69 to 87%, by the functional), mostly too negative, which is about as poor as guessing one value. Only 8 of those were measured from a clean face, and there rev-vdW-DF2 was off by 0.4 eV (56%). The tilts of 22 were off by 23° (109%), mostly too large. The thicknesses of 13 were off by 18%, and the densities of 18 by 19%, both mostly too small. The energies are unchecked. A second, harder search of 55 random layers found a packing over 0.1 eV lower for 3 of them, by up to 0.3 eV (16%). It moved their changes of work function, which depend strongly on the packing, by about 0.14 eV (12%) on average, and by up to 1.6 eV. Finer k-points moved 16 layers' energies by at most 0.02 eV (0.3% on average). The layer is a perfect crystal with at most three molecules in its cell, on a flat face. So small a cell can space the heads unevenly, which overstates a layer's crowding. A real layer has disordered chains, domains and pinholes, and may rebuild the face, as thiolates do on Cu, Ag and Au by binding adatoms. The search started from the stated form of the head, with acidic protons free to move, so another form may be lower. No barrier to forming the layer, or to its falling apart, was calculated. The energies leave out the entropy that a gas loses on binding, and any solvent, so they don't by themselves say which density forms. ", "face": {"name": "bare W(110)", "made": "The slab was cut from the bulk crystal, with 4 atomic layers. The lowest 2 are held at the bulk's places. It keeps the lattice constants of r²SCAN+rVV10, and was relaxed again in each layer's own cell."}, "molecule": {"formula": "C₄H₁₁O₃P", "smiles": "OP(=O)(O)CCCC", "R": "butyl"}, "equation": "R–PO(OH)₂ → RPO₃H* + ½ H₂", "notation": "* marks what is on the face, and a negative energy is downhill from the clean face and the gas. A tilt is from the face's normal, and the thickness runs from the clean face's highest atom to each molecule's highest, both other than H, and is averaged over the cell's molecules. The change of work function is that of the vacuum level over the face, against that under the slab.", "layers": [{"molecules_per_nm²": 4.72, "area_per_molecule_Å²": 21.2, "molecules_in_the_cell": 1, "k_points": "9×10", "energy_of_the_equation_per_molecule_eV": {"rev-vdW-DF2": -3.1, "r²SCAN+rVV10": -3.33, "optB88-vdW": -3.31, "BEEF-vdW": -2.49}, "energy_per_area_in_rev-vdW-DF2_eV_per_nm²": -14.6, "change_of_work_function_eV": {"rev-vdW-DF2": -3.17, "r²SCAN+rVV10": -3.26, "optB88-vdW": -3.13, "BEEF-vdW": -3.05}, "work_function_of_the_clean_slab_eV": {"rev-vdW-DF2": 5.09, "r²SCAN+rVV10": 5.02, "optB88-vdW": 5.07, "BEEF-vdW": 5.07}, "tilt_of_each_tail_degrees": [39], "thickness_Å": 7.4, "gauche_bonds_within_the_cell's_tails": 0, "each_molecule's_bonds_to_the_face_Å": ["O–W 2.18, O–W 2.22, O–W 2.42"], "packings_relaxed_with_the_potential": 238, "DFT's_other_packings_above_it_eV_per_molecule": [0.05, 0.14]}, {"molecules_per_nm²": 4.04, "area_per_molecule_Å²": 24.7, "molecules_in_the_cell": 2, "k_points": "4×9", "energy_of_the_equation_per_molecule_eV": {"rev-vdW-DF2": -2.98, "r²SCAN+rVV10": -3.2, "optB88-vdW": -3.17, "BEEF-vdW": -2.41}, "energy_per_area_in_rev-vdW-DF2_eV_per_nm²": -12.0, "change_of_work_function_eV": {"rev-vdW-DF2": -2.96, "r²SCAN+rVV10": -3.09, "optB88-vdW": -2.93, "BEEF-vdW": -2.85}, "work_function_of_the_clean_slab_eV": {"rev-vdW-DF2": 5.07, "r²SCAN+rVV10": 5.02, "optB88-vdW": 5.07, "BEEF-vdW": 5.07}, "tilt_of_each_tail_degrees": [53, 42], "thickness_Å": 7.0, "gauche_bonds_within_the_cell's_tails": 0, "each_molecule's_bonds_to_the_face_Å": ["O–W 2.15, O–W 2.20, O–W 2.48", "O–W 2.19, O–W 2.22, O–W 2.45"], "packings_relaxed_with_the_potential": 238, "DFT's_other_packings_above_it_eV_per_molecule": [0.0, 0.04, 0.1]}, {"molecules_per_nm²": 3.54, "area_per_molecule_Å²": 28.3, "molecules_in_the_cell": 1, "k_points": "7×9", "energy_of_the_equation_per_molecule_eV": {"rev-vdW-DF2": -2.94, "r²SCAN+rVV10": -3.15, "optB88-vdW": -3.16, "BEEF-vdW": -2.44}, "energy_per_area_in_rev-vdW-DF2_eV_per_nm²": -10.4, "change_of_work_function_eV": {"rev-vdW-DF2": -2.24, "r²SCAN+rVV10": -2.38, "optB88-vdW": -2.21, "BEEF-vdW": -2.16}, "work_function_of_the_clean_slab_eV": {"rev-vdW-DF2": 5.1, "r²SCAN+rVV10": 5.02, "optB88-vdW": 5.06, "BEEF-vdW": 5.05}, "tilt_of_each_tail_degrees": [62], "thickness_Å": 6.2, "gauche_bonds_within_the_cell's_tails": 0, "each_molecule's_bonds_to_the_face_Å": ["O–W 2.12, O–W 2.17"], "packings_relaxed_with_the_potential": 233, "DFT's_other_packings_above_it_eV_per_molecule": [0.04, 0.18, 0.18]}], "between_the_densities": {"molecules_per_nm²_with_the_lowest_energy_per_molecule": {"rev-vdW-DF2": 4.72, "r²SCAN+rVV10": 4.72, "optB88-vdW": 4.72, "BEEF-vdW": 4.72}, "one_density_is_within_0.05_eV_of_the_lowest_in_every_method": true, "energy_of_each_added_molecule_eV": {"from 3.54 to 4.04 per nm²": {"rev-vdW-DF2": -3.2, "r²SCAN+rVV10": -3.6, "optB88-vdW": -3.3, "BEEF-vdW": -2.2}, "from 4.04 to 4.72 per nm²": {"rev-vdW-DF2": -3.8, "r²SCAN+rVV10": -4.1, "optB88-vdW": -4.1, "BEEF-vdW": -3.0}}, "note": "An added molecule's energy is a small difference between two layers, which magnifies their errors several times."}, "structure_of_one_layer": {"molecules_per_nm²": 4.72, "cell_Å": [[0.913, 5.162, 0.0], [-3.65, 2.581, 0.0], [0.0, 0.0, 36.0]], "atoms_Å": ["W -2.74 3.87 1.00 held", "W -1.83 5.16 3.24 held", "W -1.83 1.29 5.49", "W -0.91 2.58 7.66", "W 0.00 3.87 1.00 held", "W 0.00 0.00 3.24 held", "W -2.74 3.87 5.47", "W -1.82 5.17 7.73", "W -1.83 1.29 1.00 held", "W -0.91 2.58 3.24 held", "W -0.00 3.87 5.48", "W -3.64 2.59 7.67", "O -1.67 5.26 9.90", "P -0.39 5.91 10.40", "O 0.92 5.30 9.89", "O -0.28 7.50 10.06", "C -0.37 5.81 12.20", "C 0.84 6.47 12.87", "C 0.90 6.21 14.37", "C 2.12 6.85 15.04", "H -1.22 7.91 10.11", "H -0.41 4.73 12.44", "H -1.32 6.24 12.58", "H 0.82 7.56 12.67", "H 1.77 6.11 12.39", "H 0.91 5.12 14.55", "H -0.03 6.58 14.85", "H 2.15 6.63 16.12", "H 3.05 6.47 14.59", "H 2.11 7.94 14.92"]}, "run_times": ["rev-vdW-DF2 relaxation of a molecule in VASP, with the learned potential PET-MAD-S choosing the steps, 4 runs (19 atoms): 325 to 1,616 s each on 32 vCPUs (AMD EPYC).", "single points of a molecule in VASP, in rev-vdW-DF2, optB88-vdW, BEEF-vdW (19 atoms): 177 s on 32 vCPUs (Intel Xeon).", "single points of a molecule in VASP, in r²SCAN+rVV10 (19 atoms): 283 s on 32 vCPUs (AMD EPYC).", "rev-vdW-DF2 relaxation of a molecule in VASP, with the learned potential PET-MAD-S choosing the steps (2 atoms): 160 s on 8 vCPUs (AMD EPYC).", "single points of a molecule in VASP, in rev-vdW-DF2, optB88-vdW, BEEF-vdW (2 atoms): 206 s on 8 vCPUs (AMD EPYC).", "single points of a molecule in VASP, in r²SCAN+rVV10 (2 atoms): 183 s on 8 vCPUs (AMD EPYC).", "search over packings with the learned potential PET-MAD-S and D3, 12 runs (24 to 34 atoms): 120 to 254 s each on 16 vCPUs (AMD EPYC, Intel Xeon).", "rev-vdW-DF2 relaxation in VASP, with the learned potential PET-MAD-S choosing the steps, 16 runs (12 to 34 atoms): 590 to 3,981 s each on 16 vCPUs (AMD EPYC, Intel Xeon).", "single points in VASP, in rev-vdW-DF2, optB88-vdW, BEEF-vdW, 10 runs (12 to 34 atoms): 1,329 to 3,674 s each on 16 vCPUs (AMD EPYC, Intel Xeon).", "single points in VASP, in r²SCAN+rVV10, 6 runs (12 to 64 atoms): 2,946 to 7,717 s each on 32 vCPUs (AMD EPYC).", "single points in VASP, in rev-vdW-DF2, with spin, 2 runs (30 to 34 atoms): 723 to 807 s each on 16 vCPUs (AMD EPYC, Intel Xeon).", "search over packings with the learned potential PET-MAD-S and D3, 6 runs (52 to 64 atoms): 205 to 616 s each on 32 vCPUs (AMD EPYC, Intel Xeon).", "rev-vdW-DF2 relaxation in VASP, with the learned potential PET-MAD-S choosing the steps, 4 runs (64 atoms): 1,884 to 18,555 s each on 32 vCPUs (AMD EPYC).", "single points in VASP, in rev-vdW-DF2, optB88-vdW, BEEF-vdW, 2 runs (64 atoms): 2,926 to 4,346 s each on 32 vCPUs (AMD EPYC).", "single points in VASP, in rev-vdW-DF2, with spin (64 atoms): 534 s on 32 vCPUs (Intel Xeon)."]}